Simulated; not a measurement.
{"reaction": "Ta(CH3)Cl2I2 + HI → TaCl2I3 + CH4", "what": "Protolysis in the gas: the I of HI takes the place of CH3 on Ta, and that leaves with its H.", "about": "One reaction of two uncharged molecules in the gas. The first is a precursor for atomic layer or chemical vapour deposition, a fragment of one or the product of its earlier exchanges, and the other a co-reactant, etchant, by-product or radical that it may meet. Such reactions run where doses overlap, and are only analogues of those on a surface. The reaction was listed by rule, so the same pair may react faster in another way, and its molecules may never have been made. Each is taken as a monomer, though some, such as BH3 and many of Al's, dimerise. Formulas show which atoms are joined, and no multiple bonds.", "method": {"program": "PySCF 2.15.1, in Gaussian basis sets with density fitting. Elements beyond Kr have scalar-relativistic core potentials, and lighter ones no relativity.", "search": "The learned potential OrbMol-v2 searched each molecule's shapes, conformers and spins. It sought the path from random guesses with the bonds half made, and by drawing the free molecules together, and followed each saddle down on both sides. Isomers of one complex are taken to interconvert freely.", "structures": "The lowest few forms of each molecule and the lowest path's saddles were relaxed in ωB97X-D3(BJ), in def2-TZVP with def2-SVP on C and H. So were that path's intermediates, and the reactants' complex and the deepest one where the potential binds them by over 34 kJ/mol, in one whole spin. That functional also gave the harmonic vibrations (by finite differences), the dipoles, the Mayer bond orders and the Hirshfeld charges, whose free atoms are spherical, spin-restricted Hartree–Fock ones.", "energies": "Single points on those structures in def2-TZVPD, with no counterpoise correction. ωB97M-V is the main method, and each molecule has the spin that is lowest in it. Open shells are unrestricted, and so is a singlet saddle, pair's complex or molecule with a partly filled d shell, where ωB97X-D3(BJ) finds that lower. Those states were tested for stability only in that functional, from which the others start. The d⁰ molecules of Cr, Ru and Os were tested too, unless a doubt says otherwise, but are taken as open shells only where all four functionals prefer that by 8 kJ/mol or more, since exact exchange favours it. Other singlet molecules are restricted and untested. r²SCAN has no exact exchange, and usually puts barriers too low. Spin–orbit coupling is left out, but for the levels of free O, OH and halogen atoms, which are from separate first-order PBE0 runs in our DFT code.", "CCSD(T)": "On restricted Hartree–Fock orbitals with a frozen core, in def2-TZVPP, plus MP2's change on going to def2-QZVPP. It isn't extrapolated to a complete basis. Transition metals' outer s and p shells, and the d shells of Ga to Br and In to I, are correlated in these valence bases with no counterpoise correction, which overbinds their saddles and complexes (by up to 26 kJ/mol, or 39%, in a few tests in MP2).", "thermal_terms": "Ideal gases at 1 bar, of rigid rotors with unscaled harmonic vibrations, each in one conformer. The entropy of modes under about 100 cm⁻¹ is damped by Grimme's formula. All the methods share these terms.", "rates": "Transition-state theory from the free reactants over each saddle, with Eckart's tunnelling. That is in series with their meeting, as hard spheres 5 Å across, and with the products' parting, by detailed balance with such a meeting (or for a single product, with its falling apart at kT/h). They're forward rates, in the limit of high pressure, with any complex in a steady state. An error of 10 kJ/mol changes one eightfold at 300 °C. The shared entropies' error can be tenfold too, and isn't in the spread."}, "known_errors": ["Against measurements on small molecules, ωB97M-V missed three of our five marks. Its reaction enthalpies are off by 7 kJ/mol on average (8%) in 27 cases with no transition metal, which passed, and by 20 (24%) in 14 with one, which missed. Its 16 rates of abstraction are off threefold on average, which passed. Its 12 other rates are off twentyfold, and their changes between like cases by 106%, which missed. The worst are its only two of transition metals: Ti(NMe2)4 with NH3 is ten million times too slow, for no known reason, and Fe(CO)4 with H2, which changes spin, 20,000 times too fast. Its 20 activation energies are off by 7 kJ/mol (42%), which missed. In that order CCSD(T), which lacks that Ti case, is off by 6%, 16%, elevenfold, eightfold and 21%. Four more cases have no calculated rate. Nearly all the rates are of silanes and germanes, and none is of Mo, W, Ru, Rh or Ir, nor of an exchange between centres, a silylation, an addition to an oxo or a transfer of O.", "In 47 random cases with a rate, most of them small, a separate search from other random starts gave one over ten times higher in 1 (2%), by 300,000 times, and over ten times lower in 2.", "DFT refines only the potential's lowest saddle for a stage, unless that fails. "], "molecules": {"Ta(CH3)Cl2I2": {"spin": "singlet", "reacting_bonds": ["Ta–C 2.13 Å, order 1.12"], "charges_e": ["Ta +0.51"], "dipole_D": 1.06, "symmetry_number": 2}, "HI": {"spin": "singlet", "reacting_bonds": ["H–I 1.61 Å, order 0.99"], "dipole_D": 0.51, "symmetry_number": 1}, "TaCl2I3": {"spin": "singlet", "reacting_bonds": ["Ta–I 2.61 Å, order 1.25"], "charges_e": ["Ta +0.42"], "dipole_D": 0.02, "symmetry_number": 6}, "CH4": {"spin": "singlet", "reacting_bonds": ["H–C 1.10 Å, order 1.00"], "dipole_D": 0.0, "symmetry_number": 12}}, "reaction_enthalpy_at_298_K_kJ_mol": {"ωB97M-V": -114.6, "PW6B95-D3(BJ)": -133.5, "PBE0-D3(BJ)": -127.3, "r²SCAN-D4": -126.8, "CCSD(T)": -126.5, "range": "18.9 kJ/mol, 15% of their mean size", "signs": "agree"}, "of_which_zero_point_kJ_mol": 11.8, "reaction_entropy_at_298_K_J_mol_K": -33.8, "ωB97M-V_reaction_free_energy_at_1_bar_kJ_mol": {"100 °C": -102.0, "200 °C": -98.4, "300 °C": -94.5, "400 °C": -90.4}, "paths": [{"whole_spin": "singlet", "tries": 192, "path": "The lowest found. A lower one may exist.", "stages": [{"saddle_between": "the reactants' complex and the products' complex, by descents in DFT", "imaginary_mode_cm-1": "201i", "enthalpy_over_the_free_reactants_at_298_K_kJ_mol": {"ωB97M-V": 38.5, "PW6B95-D3(BJ)": 24.4, "PBE0-D3(BJ)": 22.6, "r²SCAN-D4": 27.6, "CCSD(T)": 24.5, "range": "15.9 kJ/mol, 58% of their mean size", "signs": "agree"}, "of_which_zero_point_kJ_mol": 3.3, "entropy_at_298_K_J_mol_K": -170.4, "parting": ["Ta–C 2.23 Å, order 0.94", "H–I 1.67 Å, order 0.76"], "forming": ["Ta–I 3.21 Å, order 0.38", "H–C 1.75 Å, order 0.12"], "charge_on_the_first_reactants_atoms_e": -0.07, "structure_Å": "Ta 0.00 0.00 0.00; C -1.75 0.27 1.36; H -1.12 -0.13 2.19; H -2.06 1.28 1.67; H -2.61 -0.40 1.28; Cl -1.02 -2.02 -0.45; Cl 0.39 2.21 0.53; I 1.89 -0.98 1.49; I 1.23 0.13 -2.33; I -2.31 1.20 -1.87; H -2.17 0.78 -0.26"}]}], "rates": {"°C": [100, 200, 300, 400], "log10_rate_constant_cm3_per_molecule_and_s": {"ωB97M-V": [-20.7, -19.4, -18.5, -17.9], "PW6B95-D3(BJ)": [-18.7, -17.9, -17.3, -16.8], "PBE0-D3(BJ)": [-18.5, -17.7, -17.1, -16.7], "r²SCAN-D4": [-19.2, -18.2, -17.6, -17.1], "CCSD(T)": [-18.8, -17.9, -17.3, -16.8], "range": [2.2, 1.7, 1.4, 1.2]}, "ωB97M-V_log10_chance_per_collision": [-11.1, -9.8, -9.0, -8.4], "ωB97M-V_limited_at_300_°C_by": "a saddle", "ωB97M-V_tunnelling_factor_at_the_highest_saddle": [1.0, 1.0, 1.0, 1.0]}, "run_times": ["search over shapes, conformers and spins, with the learned potential OrbMol-v2, 4 runs (2 to 9 atoms): 7 to 28 s each on 4 vCPUs (AMD EPYC, Intel Xeon).", "ωB97X-D3(BJ) relaxations and vibrations, and single points in four functionals, in PySCF, 2 runs (6 to 9 atoms): 1,185 to 1,823 s each on 8 vCPUs (AMD EPYC, Intel Xeon).", "ωB97X-D3(BJ) relaxations and vibrations, and single points in four functionals, in PySCF, 2 runs (2 to 5 atoms): 11 to 15 s each on 4 vCPUs (AMD EPYC).", "search for a reaction's path, with the learned potential OrbMol-v2, 2 runs (11 atoms): 296 to 377 s each on 16 vCPUs (AMD EPYC, Intel Xeon).", "ωB97X-D3(BJ) saddle search and vibrations, and single points in four functionals, in PySCF (11 atoms): 6,136 s on 8 vCPUs (AMD EPYC).", "CCSD(T) in a triple-zeta basis, and MP2 in that and a quadruple-zeta one, in PySCF (11 atoms): 8,572 s on 32 vCPUs (AMD EPYC).", "CCSD(T) in a triple-zeta basis, and MP2 in that and a quadruple-zeta one, in PySCF, 2 runs (6 to 9 atoms): 1,563 to 1,919 s each on 16 vCPUs (AMD EPYC).", "CCSD(T) in a triple-zeta basis, and MP2 in that and a quadruple-zeta one, in PySCF, 2 runs (2 to 5 atoms): 5 to 7 s each on 4 vCPUs (AMD EPYC)."]}